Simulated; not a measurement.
{"what": "One Cl atom of 25 eV hits Si(100)-(2×1), with one Br on each dimer atom, along the normal, as an ion from a plasma would", "aimed_at": "point 1 of an evenly scattered sequence", "series": "Other records change one of the energy, the projectile, the angle, the aim and the surface.", "method": "Born–Oppenheimer dynamics on r²SCAN forces from plane-wave PAW DFT in VASP, at a cutoff of 400 eV, with the PAW files Si_GW, H_GW, Br_GW and Cl_h, the Γ point, Gaussian smearing of 0.08 eV and no dipole correction. Our script moved the atoms by velocity Verlet, with a varying time step. The slab was relaxed in r²SCAN, to forces of 0.04 eV/Å, and starts at rest, with no thermal or zero-point motion. The Cl arrives as a neutral atom with 25 eV far from the surface, and stands for an ion that has been neutralised on its way in. It starts spin-polarised, and the total spin is free to change. The atoms at the slab's back are on weak springs, with friction and a mass of at least 16 daltons, so that they take up the shock as a deep solid would. Atoms over 6.1 Å to the side of the first contact have a weaker friction, which takes up what would have spread sideways, unless the projectile has touched them or they're off their sites. Spin-polarised states are tried as atoms come loose. They're also tried every 70 steps while a bond is broken. If a trial's state is lower, and the atom or group that gains the moment is loose, that gets the difference back as motion, having been pulled back by too high a state. Otherwise the difference is lost. Whatever comes clear of the slab is taken out of the cell, and its energy is corrected for the rest of its way by calculating it and the slab apart. The run ends 60 fs after the last atom had 1 eV or was on its way out, or at a limit of time or steps. It goes on for up to 510 fs after the hardest collision while a halogen, or a projectile heavier than He, is driven in and most of the energy is potential, since it may then rebound. If a bond has changed, an atom other than H is over 2 Å from its place, or the slab has gained or lost an atom, it's then relaxed with its back held, which is a sudden quench.", "surface": "The slab was cut from the bulk crystal, with 7 atomic layers and an H-capped back. The lowest 2 layers and their H are held. For this impact it was repeated sideways, to 2 times the area and thickened by 2.7 Å of its crystal. The cell is Si₁₄₄Br₁₆H₃₂, over 236 Å², and 13.7 Å thick. Here only 64 atoms count as its back, and the rest are free.", "known_errors": "This is one trajectory, and no yield or mean. The first collision changes smoothly with the aim and the energy, but what leaves and what damage stays can change wholly with a shift of a few tenths of an Å, as a real surface's vibrations would bring. The surface is undamaged, where one under a plasma is soon disordered. The electrons stay in their ground state, so an ion's neutralisation energy and any heating of the electrons are left out. Along the part of its path that lies no more than 1 Å outside the slab, Lindhard and Scharff's formula puts the projectile's loss to them at 1.4 eV (6% of its energy), which is only a rough guide for so slow an atom. The usual cells' sizes and frictions were tested with the learned potential NEP89 and a ZBL repulsion, on 780 impacts of Ar at 25 to 75 eV on 13 surfaces, against cells of about 800 to 1,500 atoms, which for the amorphous ones were wider but no deeper. The projectile's fate was the same in 97%, and the energy that it kept differed by a mean 0.4% of the impact's. Where either cell lost an atom off its top, both lost as many in about 70%. The counts of broken bonds differed by 28% of their mean. This sort of impact hasn't been checked against measurements.", "depths": "Depths count down from the host's top, which is the highest atom of its own elements in the slab at rest, outside any loose molecule, and are negative above that. Bonds are judged by distance.", "first_atoms_near_the_line_of_flight_in_r²SCAN": [{"atom": "Br", "depth_Å": -2.1, "off_the_line_by_Å": 0.93, "bonded_to": "1 Si", "its_shortest_bond_Å": 2.22, "Bader_charge_e": -0.65}, {"atom": "Si", "depth_Å": 0.0, "off_the_line_by_Å": 0.7, "bonded_to": "3 Si and 1 Br", "its_shortest_bond_Å": 2.22, "Bader_charge_e": 0.69}, {"atom": "Si", "depth_Å": 1.2, "off_the_line_by_Å": 1.33, "bonded_to": "4 Si", "its_shortest_bond_Å": 2.35}, {"atom": "Si", "depth_Å": 2.69, "off_the_line_by_Å": 1.8, "bonded_to": "4 Si", "its_shortest_bond_Å": 2.33}], "outcome_in_r²SCAN": "The Cl stays, and once relaxed lies 1.8 Å above the host's top, bonded to 1 Si (2.06 Å). Knocked off the top: Br. Once relaxed, atoms of the slab that have moved by over 1 Å: 1 Br (it began 2.1 Å above the host's top). The furthest move is 4.05 Å. Bonds between its remaining atoms that are broken: 1 Si–Si and 1 Si–Br. New ones: 2 Si–Br (2.32 to 2.37 Å).", "the_trajectory_in_r²SCAN": {"fs": 447, "steps": 218, "the_projectile's_greatest_depth_Å": -0.64, "its_closest_approaches_Å": {"Br": 1.54, "Si": 1.95}, "what_came_clear": [{"what": "Br", "through": "the top", "clear_after_fs": 246, "from_depths_Å": [-2.1], "kinetic_energy_far_away_eV": 6.17, "degrees_from_the_normal": 43, "cost_of_the_rest_of_its_way_when_taken_out_eV": 0.3}], "greatest_kinetic_energy_of_one_of_the_slab's_atoms_eV": {"Si": {"in_the_trajectory": 1.17, "from_a_head-on_collision_of_two_free_atoms": 24.66}, "Br": {"in_the_trajectory": 10.2, "from_a_head-on_collision_of_two_free_atoms": 21.29}}, "where_the_energy_is_at_the_end_eV": {"the_motion_of_all_that_left": 6.17, "the_motion_of_all_that_stayed": 6.04, "potential_energy": 7.21, "taken_up_by_friction": 5.48, "lost_in_changes_of_electronic_state": 0.0, "lost_by_the_total's_error": 0.09}, "some_steps": {"columns": ["fs", "the projectile's depth, Å", "its kinetic energy, eV", "its nearest atom, Å", "the slab's kinetic energy, eV", "the potential energy, eV"], "rows": [[0.8, -5.86, 25.3, "Br 3.87", 0.0, -0.3], [6.1, -5.23, 25.35, "Br 3.27", 0.0, -0.35], [11.5, -4.6, 25.36, "Br 2.67", 0.0, -0.35], [16.9, -3.97, 24.25, "Br 2.09", 0.01, 0.76], [22.7, -3.35, 16.25, "Br 1.61", 0.63, 8.15], [25.8, -3.11, 10.86, "Br 1.54", 3.33, 10.9], [30.4, -2.88, 12.23, "Br 1.79", 8.71, 4.03], [37.9, -2.62, 13.74, "Br 2.54", 10.48, 0.79], [76.6, -1.48, 1.49, "Br 2.03", 17.24, 6.18], [209.7, -1.51, 0.48, "Si 2.73", 11.61, 11.21], [321.0, -2.16, 1.05, "Si 2.17", 4.22, 10.12], [429.0, -1.17, 0.33, "Si 1.96", 6.3, 6.94]]}}, "the_hardest_collision": {"about": "The step with the greatest force on the projectile, before anything had left. Its potential energy counts from the slab at rest and the projectile far away, and is a single point in each method on r²SCAN's structures. ", "fs": 25.8, "depth_Å": -3.11, "nearest_atom": "Br", "distance_Å": 1.54, "r²SCAN_force_eV_per_Å": 48.0, "the_projectile's_kinetic_energy_eV": 10.86, "potential_energy_eV": {"r²SCAN": 10.9, "r²SCAN+rVV10": 10.76, "PBEsol": 10.01, "RPBE": 11.2}, "the_methods'_spread": "1.19 eV, which is 5% of the impact's energy"}, "afterwards": {"about": "The slab was relaxed in r²SCAN to forces of 0.06 eV/Å, which can leave a few tenths of an eV of strain. The lasting energy is that of this slab, and of each atom or group that was taken out, relaxed and at rest, over the untouched slab's and the free projectile's. The other methods' are single points on r²SCAN's structures. One k-point couples the damage to its periodic images, so each method's value includes +0.20 eV, by which a shifted 2×2 mesh changes r²SCAN's on the same structures.", "lasting_energy_eV (negative is downhill)": {"r²SCAN": 3.1, "r²SCAN+rVV10": 3.04, "PBEsol": 2.54, "RPBE": 3.09}, "methods_on_its_sign": "they agree", "starting_places_with_no_like_atom_within_1_Å": "2 Br", "the_projectile's_place": "1.03 0.09 1.77", "the_furthest_moves_of_over_1_Å": ["Br from 0.93 0.06 2.10 to 3.97 -0.20 -0.55"]}, "starting_structure": {"about": "36 atoms at and beneath the first contact, relaxed in r²SCAN. All places are in Cartesian Å, with x and y from the aim, and z from the host's top. The line of flight crosses x = y = 0 at z = 4.09.", "cell": [[10.872, 10.872, 0.0], [-10.872, 10.872, 0.0], [0.0, 0.0, 27.7]], "r²SCAN_gap_on_these_k-points_eV": 1.2, "atoms": ["Br 0.93 0.06 2.10", "Br -1.79 -2.66 2.10", "Br -1.81 2.79 2.10", "Br 3.63 -2.65 2.10", "Br -4.53 0.07 2.10", "Br 3.64 2.78 2.10", "Br 0.91 -5.36 2.10", "Br 0.91 5.51 2.10", "Si 0.41 0.57 0.00", "Si -1.30 2.28 -0.01", "Si -2.31 -2.15 0.00", "Si -4.01 -0.44 -0.01", "Si 3.13 3.29 0.00", "Si 1.42 5.00 -0.01", "Si 4.14 -3.16 -0.01", "Si 1.42 -5.87 -0.01", "Si -0.51 -1.23 -1.20", "Si 2.21 1.49 -1.20", "Si -3.23 -3.94 -1.20", "Si -3.09 1.36 -1.21", "Si -0.38 4.08 -1.21", "Si 2.34 -4.08 -1.21", "Si 5.06 -1.36 -1.21", "Si -5.81 -1.36 -1.21", "Si 0.91 -2.65 -2.45", "Si 3.63 0.07 -2.45", "Si -4.52 2.79 -2.45", "Si -1.80 -5.37 -2.45", "Si -1.80 0.06 -2.69", "Si 0.92 2.78 -2.69", "Si -4.52 -2.66 -2.69", "Si 2.28 -1.29 -3.84", "Si -0.44 -4.01 -3.84", "Si -0.44 1.42 -4.02", "Si -3.16 -1.30 -4.02", "Si 0.95 0.03 -5.29"]}, "run_times": ["r²SCAN relaxation in VASP (192 atoms): 1,240 s on 32 vCPUs (AMD EPYC).", "single points of a free atom or molecule in VASP, in several spin states (r²SCAN), 2 runs (1 atoms): 28 to 69 s each on 16 vCPUs (AMD EPYC).", "a leg of a r²SCAN trajectory in VASP, 10 runs (193 atoms): 3,373 to 10,346 s each on 32 vCPUs (AMD EPYC, Intel Xeon).", "r²SCAN relaxation in VASP, after an impact (192 atoms): 3,273 s on 32 vCPUs (AMD EPYC).", "single points in VASP (r²SCAN, r²SCAN+rVV10, PBEsol, RPBE), 3 runs (192 to 193 atoms): 407 to 860 s each on 32 vCPUs (AMD EPYC, Intel Xeon).", "single points of a free atom or molecule in VASP, in several spin states (r²SCAN, r²SCAN+rVV10, PBEsol, RPBE), 2 runs (1 atoms): 68 to 70 s each on 16 vCPUs (AMD EPYC).", "single point in VASP (r²SCAN), 2 runs (192 atoms): 621 to 703 s each on 32 vCPUs (AMD EPYC).", "r²SCAN single point in VASP, with Bader's charges by critic2 (192 atoms): 284 s on 32 vCPUs (AMD EPYC)."]}